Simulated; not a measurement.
{"formula": "Ca2CuF6", "space_group": "Cmce", "property": "band gap", "method": {"name": "HSE06, without phonons or spin–orbit coupling", "program": "dft", "known_error": "In our tests on 44 magnetic insulators of 3d metals, HSE06 missed the measured gap, mostly an edge of absorption, by 0.7 eV on average, and was usually too wide."}, "notes": ["The least direct gap is taken within one spin.", "HSE06's band edges were sought on its k-mesh, at points where the ground state's bands lie at or near their edges, and where its own levels pointed to a narrower gap. So a place that symmetry doesn't fix is usually taken from those bands, and is only rough.", "Excitations within a partly filled d shell can absorb light far below this gap.", "Coordinates of k are in the reciprocal axes of the conventional cell.", "The remaining notes are on the crystal's structure and ground state.", "r²SCAN can choose the wrong magnetic order, or give one to a crystal that really has none."], "caution": "The crystal's structure or ground state is in some doubt; see the notes after the results.", "structure": {"cell": {"a": 15.794, "b": 5.411, "c": 5.405}, "sites": [["Ca", "8d", 0.3357, 0, 0], ["Cu", "4a", 0, 0, 0], ["F", "8e", 0.25, 0.2384, 0.25], ["F", "16g", 0.0837, 0.1766, 0.8224]], "relaxed_in": "r²SCAN", "starting_structure": "a guess, made by putting other elements into another crystal's structure, and relaxing or resizing it with learned potentials"}, "values": {"band_gap_eV": 5.58, "gap_type": "between opposite spins", "valence_top_at": "zone-boundary point k = (1, 0, 0)", "conduction_bottom_at": "near k = (0, 0.52, 0.17)", "least_direct_gap_eV": 5.74, "least_direct_gap_at": "zone-boundary point k = (1, 0, 0)", "sizes_of_the_largest_moments_within_atomic_spheres_μB": {"Cu": 0.81}}, "ground_state": {"method": "r²SCAN", "program": "dft", "energy_above_hull_meV_per_atom": 4, "band_gap_eV": 2.38, "magnetic_order": "ferromagnetic", "kind_of_order_is_decided_in_this_method": false}, "notes_on_the_results": {"notes": ["The valence top is in the majority spin, and the conduction bottom in the other.", "The remaining notes are on the crystal's structure and ground state.", "The magnetic order is undecided, since the lowest states are too close to rank with confidence.", "The gap depends on the order: in r²SCAN and on the same k-points, another state, with opposed spins and no net moment, has a gap that is 0.05 eV wider."]}, "run_times": {"this_property": ["HSE06 single point with band energies (18 atoms, 36 k-points, bands at 4 k-points, spin-polarised): 48 s on 16 vCPUs (AMD EPYC)."]}}